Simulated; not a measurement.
{"subject": "a clean grain boundary", "material": "MoP (WC type)", "boundary": "(33-62) twin boundary", "method": "Plane-wave PAW DFT in our DFT code, at 0 K, without vibrations or spin–orbit coupling. The cell is a periodic bicrystal of 92 atoms, with two equivalent boundaries about 12 Å apart. r²SCAN relaxed its atoms (to 0.01 eV/Å, from a shaken start in place of the program's test for saddles) and its third vector, with the other two held at r²SCAN's bulk lattice. The boundary's energy is the bicrystal's excess over the perfect crystal, on the same k-points in the plane. The work of separation is the energy to part one boundary into two faces in the same repeat, so it has no plastic work and no larger reconstruction. The faces are as the cut leaves them, and may keep part of the boundary. r²SCAN relaxed the faces on a coarser mesh, and their energy is on the bicrystal's. The values in PBEsol and RPBE are single points on r²SCAN's structures, scaled evenly to each method's own bulk volume. The bicrystal's mesh has 64 k-points, a Gaussian smearing of 0.15 eV is extrapolated to none, and the smooth cutoff's middle is 450 eV in r²SCAN, 450 eV in PBEsol and 450 eV in RPBE. The search for lower electronic states was on for these energies.", "search": "Potentials only proposed the structures. 3,787 trials, many with annealing, varied the grains' slide and the boundary's number of atoms, in repeats of up to 2 coincidence cells, at the crystal's own composition. Most ran on the learned potential NEP89, and the learned potential PET-MAD ranked the best. The first two searches, which were independent, ended on the same energy. r²SCAN relaxed 4 candidates, and this is the lowest that ended soundly, or the simplest within 0.003 J/m² plus 0.7% of it. The cut is the weakest that the potential found among 81 flat and wavy ones, with the two weakest compared in r²SCAN.", "lab_check": "Our energies of conducting compounds' boundaries have no lab check, as we found no usable measurement.", "our_tests": "These are of samples from all our crystals. Of 62 boundaries searched again, about three times as long and from other seeds, 4 fell by 3 to 5% in energy and no other by over 1%. In 30, grains 1.7 times as thick changed the energy by 1.3% on average (at most 6.5%), and the excess volume by 0.03 Å (10% of its mean). Relaxing 13 again, with no symmetry and the program's own tolerances and test for saddles, left 12 within 0.5%, while one grain of the other transformed. On six, VASP's r²SCAN was within 3% of our DFT code's in the work of separation, and in the energy within 4%, or 0.003 J/m² for a twin of 0.02.", "doubts": ["Its work of separation is an upper bound, as a larger repeat or a further search may find a weaker cut."], "geometry": {"relation": "The upper grain is the lower one turned by 180° about the boundary's normal.", "disorientation_deg": 70, "lower_grain's_directions": {"x": "[1-100]", "y": "[11-2-9]"}, "r²SCAN_lattice_constants_A": [3.235, 3.235, 3.181], "in_series": ["twins by 180° on planes through [1-100], at 143° (twice the plane's angle to (0001))", "twins by 180° about the boundary's normal"]}, "boundary_energy_J_m2": {"r²SCAN": 1.814, "PBEsol": 1.839, "RPBE": 1.628}, "work_of_separation_J_m2": {"r²SCAN": 3.21, "PBEsol": 3.66, "RPBE": 2.7}, "agreement": "The methods agree on the sign of the boundary's energy, and span 12% of r²SCAN's value. The methods agree on the sign of the work of separation, and span 30% of r²SCAN's value.", "r²SCAN_plain_faces": {"about": "r²SCAN relaxed the perfect crystal's slab, 14 Å thick or more and in its smallest repeat, at the flat cut on this plane that the potential found weakest. Where the grains' planes differ, it's the mean of their two slabs. The work to those faces is the work of that cleaving less the boundary's energy.", "work_of_cleaving_the_perfect_crystal_J_m2": 5.0, "work_of_separation_to_those_faces_J_m2": 3.19}, "r²SCAN_form": {"about": "A bond joins unlike atoms within 3.07 Å, so any between like atoms go uncounted. An atom is disturbed if its nearest shells, of twelve or more atoms, lie, as a root mean square, over a tenth of the shortest bond from their places in either grain. A hole's radius is the distance from its middle to the nearest nucleus. Counts are for one boundary.", "excess_volume_A3_per_A2": 0.26, "repeat_in_coincidence_cells": 1, "repeat's_area_A2": 56.5, "the_boundary's_plane_is": "no mirror or glide plane", "disturbed_atoms_per_nm2": 42.5, "net_bonds_missing_per_nm2": 14.2, "bonds_cut_in_separation_per_nm2": 10.6, "shortest_distances_A": {"bicrystal": {"Mo–Mo": 2.79, "Mo–P": 2.32, "P–P": 2.57}, "bulk": {"Mo–Mo": 3.18, "Mo–P": 2.45, "P–P": 3.18}}, "roomiest_hole's_radius_A": {"bicrystal": 2.17, "bulk": 2.03}}, "r²SCAN_sites": {"about": "The 12 most disturbed of the boundary's unlike sites, and then the bulk's.", "columns": ["element", "height_over_the_boundary_A", "in_each_repeat", "bonds", "shortest_bond_A", "mean_bond_A", "voronoi_volume_A3", "bader_charge_e"], "rows": [["P", 1.3, 2, 5, 2.34, 2.43, 14.8, -0.75], ["P", 0.86, 2, 5, 2.32, 2.45, 16.1, -0.8], ["Mo", 1.07, 2, 5, 2.32, 2.39, 14.4, 0.71], ["Mo", 1.91, 2, 6, 2.44, 2.5, 14.6, 0.75], ["Mo", 0.11, 2, 4, 2.34, 2.43, 16.2, 0.76], ["P", 0.27, 2, 5, 2.48, 2.57, 16.4, -0.7], ["Mo", 1.49, 2, 5, 2.36, 2.43, 15.2, 0.82], ["P", 2.41, 2, 5, 2.36, 2.44, 15.5, -0.7], ["Mo", 2.49, 2, 6, 2.41, 2.47, 14.6, 0.82], ["P", 2.93, 2, 6, 2.34, 2.44, 14.1, -0.87], ["Mo", 3.39, 2, 6, 2.43, 2.47, 14.8, 0.81], ["P", 2.01, 2, 6, 2.37, 2.41, 14.0, -0.86], ["Mo", "bulk", null, 6, 2.45, 2.45, 14.4, 0.81], ["P", "bulk", null, 6, 2.45, 2.45, 14.4, -0.81]]}, "r²SCAN_other_forms": [{"repeat_in_coincidence_cells": 1, "boundary_energy_J_m2": 1.832, "excess_volume_A3_per_A2": 0.22}, {"repeat_in_coincidence_cells": 2, "boundary_energy_J_m2": 1.858, "excess_volume_A3_per_A2": 0.24}], "r²SCAN_structure": {"about": "The relaxed bicrystal, in Cartesian Å. One boundary lies at z = 12.00, and the other at about 0.", "cell": [[5.604, 0.0, 0.0], [0.0, 10.077, 0.0], [0.0, 0.0, 24.001]], "atoms": ["Mo 2.04 0.32 0.11", "P 0.14 4.10 0.27", "P 2.94 7.56 0.86", "Mo 3.95 2.51 1.07", "P 0.17 1.07 1.30", "Mo 1.13 6.01 1.49", "Mo 3.99 9.52 1.91", "P 2.94 4.51 2.01", "P 0.21 7.98 2.41", "Mo 1.10 3.02 2.49", "P 2.97 1.48 2.93", "Mo 3.89 6.53 2.95", "Mo 1.12 10.06 3.39", "P 0.13 5.02 3.47", "P 2.98 8.55 3.93", "Mo 3.90 3.51 4.00", "P 0.17 1.99 4.46", "Mo 1.10 7.03 4.47", "Mo 3.91 0.48 4.95", "P 2.98 5.53 5.00", "P 0.18 9.06 5.47", "Mo 1.10 4.02 5.50", "P 2.97 2.52 6.00", "Mo 3.90 7.56 6.00", "Mo 1.10 1.02 6.50", "P 0.18 6.06 6.53", "P 2.98 9.58 7.00", "Mo 3.91 4.56 7.05", "Mo 1.10 8.09 7.53", "P 0.17 3.05 7.54", "Mo 3.90 1.53 8.00", "P 2.98 6.56 8.07", "P 0.13 0.02 8.53", "Mo 1.12 5.06 8.61", "Mo 3.89 8.59 9.05", "P 2.97 3.56 9.07", "Mo 1.10 2.02 9.51", "P 0.21 7.13 9.59", "P 2.94 0.53 9.99", "Mo 3.99 5.59 10.09", "Mo 1.13 9.10 10.52", "P 0.17 3.97 10.70", "Mo 3.95 2.52 10.93", "P 2.94 7.56 11.14", "P 0.14 0.94 11.73", "Mo 2.04 4.72 11.89", "Mo 3.56 9.76 12.12", "P 5.47 5.98 12.28", "P 2.66 2.52 12.86", "Mo 1.65 7.56 13.07", "P 5.43 9.01 13.30", "Mo 4.47 4.06 13.49", "Mo 1.62 0.56 13.91", "P 2.66 5.57 14.01", "P 5.40 2.09 14.41", "Mo 4.51 7.06 14.49", "P 2.63 8.60 14.93", "Mo 1.72 3.55 14.95", "Mo 4.49 0.02 15.39", "P 5.47 5.06 15.47", "P 2.62 1.52 15.94", "Mo 1.70 6.57 16.00", "P 5.44 8.09 16.46", "Mo 4.50 3.05 16.47", "Mo 1.69 9.60 16.95", "P 2.63 4.54 17.00", "P 5.42 1.02 17.47", "Mo 4.50 6.05 17.50", "P 2.63 7.56 18.00", "Mo 1.70 2.52 18.00", "Mo 4.50 9.06 18.50", "P 5.42 4.02 18.54", "P 2.63 0.50 19.00", "Mo 1.69 5.52 19.05", "Mo 4.50 1.99 19.53", "P 5.44 7.03 19.54", "Mo 1.70 8.54 20.00", "P 2.62 3.51 20.07", "P 5.47 10.06 20.53", "Mo 4.49 5.02 20.61", "Mo 1.72 1.49 21.05", "P 2.63 6.52 21.07", "Mo 4.51 8.05 21.51", "P 5.40 2.95 21.59", "P 2.66 9.55 21.99", "Mo 1.62 4.48 22.09", "Mo 4.47 0.97 22.52", "P 5.43 6.11 22.70", "Mo 1.65 7.55 22.93", "P 2.66 2.52 23.14", "P 5.47 9.14 23.73", "Mo 3.56 5.36 23.89"]}, "notes_on_the_results": {"doubts": ["In r²SCAN and RPBE the cleaved cell is spin-polarised."]}, "run_times": ["search for the boundary's low forms, on the learned potential NEP89 (in LAMMPS) and the learned potential PET-MAD, 4 runs: 995 to 1,439 s each on 16 vCPUs (AMD EPYC, Intel Xeon).", "r²SCAN relaxation of the bulk, in our DFT code (2 atoms): 25 s on 16 vCPUs (AMD EPYC).", "r²SCAN relaxation of one form of the boundary, with single points of it and of the perfect crystal, in our DFT code, 3 runs (92 to 96 atoms): 367 to 584 s each on 16 vCPUs (AMD EPYC, Intel Xeon).", "r²SCAN relaxation of one form of the boundary, with single points of it and of the perfect crystal, in our DFT code (184 atoms): 36 s on one H100.", "r²SCAN single points of the bicrystal and the perfect crystal, in our DFT code (92 atoms): 2,054 s on 16 vCPUs (Intel Xeon).", "search for the weakest cut, on the learned potential PET-MAD (92 atoms): 67 s on 16 vCPUs (Intel Xeon).", "r²SCAN relaxation and single point of the cleaved cell, in our DFT code, 3 runs (56 to 92 atoms): 91 to 189 s each on one H100.", "PBEsol relaxation of the bulk, in our DFT code (2 atoms): 21 s on 16 vCPUs (AMD EPYC).", "PBEsol single points of the bicrystal and the perfect crystal, in our DFT code (92 atoms): 32 s on one H100.", "PBEsol single point of the cleaved cell, in our DFT code (92 atoms): 32 s on one H100.", "RPBE relaxation of the bulk, in our DFT code (2 atoms): 25 s on 16 vCPUs (AMD EPYC).", "RPBE single points of the bicrystal and the perfect crystal, in our DFT code (92 atoms): 29 s on one H100.", "RPBE single point of the cleaved cell, in our DFT code (92 atoms): 57 s on one H100.", "r²SCAN single points of the bicrystal and the perfect crystal, in our DFT code, 2 runs (96 to 184 atoms): 69 to 97 s each on one H100.", "search for the perfect crystal's weakest flat cut, on the learned potential PET-MAD (56 atoms): 31 s on 8 vCPUs (Intel Xeon)."]}